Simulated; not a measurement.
{"material": "P6₃/mmc MnSb(10-10) on Fm-3m RbF(100)", "family": "metals on semiconductors and insulators", "design": {"substrate": "RbF", "film": "MnSb", "fit": 1}, "method": "One abrupt interface between two stoichiometric slabs in vacuum, at 0 K, with the film strained to the substrate. Indices are on the axes of each space group's standard setting. Each crystal was relaxed beforehand in r²SCAN+rVV10 in VASP. The learned potential PET-MAD ranked its faces and endings, and with D3 chose the arrangement, and but for magnetic metals and some other magnets set the film's thinning and inner displacements and each slab's far face, which DFT holds as they are. r²SCAN+rVV10 in our DFT code (PAW, 480 eV, dipole correction) relaxed up to 6 Å on each side of the interface, and the same atoms of each slab alone, for up to three pairs of endings. The values are those of the pair with the highest work of separation less the cost of its two cuts, which is the potential's less what the bare slabs gain in DFT. Band edges are those of the unstrained bulk crystals in HSE06, plus any spin–orbit shift from r²SCAN in VASP, lined up by the atoms' potentials in each slab's middle, and followed to the interface along any field there.", "check_against_measurements": {"summary": "The barriers were compared with published measurements on 249 pairs, whatever face was measured and with a pair's two barriers related by its measured gap, and were 0.45 eV off for electrons and 0.53 for holes (root mean square), with the largest misses on wide gaps. Their differences between two substrates under one metal beat predicting none, though for electrons only narrowly without the gaps of over 5 eV, but those between two metals on one substrate didn't: they were 0.44 eV off against 0.38, though 70% of those measured at 0.2 eV or more had the right sign. The works were compared with those of 62 pairs, mostly from liquid drops on ceramics or glass and then raised by 28% (the median by which the solid metals' calculated surface energies exceed their liquids' measured surface tensions), and were 0.76 J/m² too high on average, most of all on nitrides, SiC and diamond, and their differences were worse than predicting none (1.04 against 0.54 J/m²). The dipole is unchecked. Where two metals' barriers were calculated to differ by 0.65 eV or more, the measured difference was typically a third of that, so a ranking of metals is the calculation's, and may not hold in real contacts. The 25 electron barriers that were calculated at 0.6 eV or less, with 1.5 eV or more for holes, were 0.5 eV too low on average. About a fifth of the library was added after this comparison: most of its magnets, ordered alloys and semimetals, every crystal of over 24 atoms, and those with Pr, Nd or a noble gas. Eleven electron barriers with those metals, seven of them Cr's, were then 0.77 eV off, or 0.43 without Cr on BN, which was 2.2 eV too low. Three more were stopped unfinished.", "properties": {"electron barrier": {"bar": "missed, with an error in a change of substrate of 0.63 eV, against a bar of 0.40 and 1.31 for predicting no change", "least_change_taken_as_resolved": "0.65 eV"}, "hole barrier": {"bar": "missed, with an error in a change of substrate of 0.80 eV, against a bar of 0.40 and 1.71 for predicting no change", "least_change_taken_as_resolved": "0.8 eV"}}, "failed": {"a barrier's change between two metals on one substrate": "an error of 0.44 eV, against a bar of 0.40 and 0.38 for predicting no change", "work of separation": "an error in a change of 1.04 J/m², against a bar of 0.45 and 0.54 for predicting no change"}}, "known_limit": "Against measurements of liquid metals on crystals with a gap, this method's works of separation did worse than predicting no change. They are those of ideal, clean faces, and can be many times the measured ones, above all on diamond, SiC and nitrides. Our DFT code often warns that a k-mesh, which is shifted off Γ, lacks the crystal's symmetry. For 107 bulk crystals with that warning, the HSE06 gaps were within 0.1 eV of VASP's. Its effect on the slabs is untested.", "warnings": ["r²SCAN often makes a magnetic metal's moments too large, as it may MnSb's.", "Nothing tests how far the two crystals would react in time, or whether this interface could be grown. Other faces, endings or oxygen contents can give very different values."], "substrate": {"formula": "RbF", "space_group": "Fm-3m", "lattice_lengths_A": [5.588, 5.588, 5.588], "face": "(100)", "cells_in_the_ending": 1, "outer_planes_before_relaxing": "RbF, RbF at 2.8 Å", "on_the_relaxed_bare_face": "each element's outermost atom lies at a depth of 0.0 Å for Rb and 0.1 Å for F", "hse06_gap_eV": 7.74, "r2scan_rvv10_gap_without_spin_orbit_coupling_eV": 6.35, "spin_orbit_coupling_included": true, "bare_ionisation_energy_eV": 7.3, "bare_electron_affinity_eV": -0.44}, "film": {"formula": "MnSb", "space_group": "P6_3/mmc", "lattice_lengths_A": [4.125, 4.125, 5.763], "face": "(10-10)", "cells_in_the_ending": 1, "outer_planes_before_relaxing": "Sb, Mn₂ at 1.2 Å, Sb at 2.4 Å", "on_the_relaxed_bare_face": "each element's outermost atom lies at a depth of 0.0 Å for Sb and 1.3 Å for Mn", "note": "The lattice lengths are the unstrained crystal's, and the bare levels the strained film's.", "bare_work_function_eV": 4.66}, "fit": "2 cells of MnSb(10-10) on 3 of RbF(100), with [1-210] along [011], in 46.8 Å² and 74 atoms; the film is strained by +2.8% and −4.2% in the plane and +0.8% along its normal", "values": {"electron_barrier_eV": 4.19, "hole_barrier_eV": 3.55, "work_of_separation_J_per_m2": 0.2, "shortest_distance_across_A": 2.99, "interface_dipole_eV": 0.9}, "standard_errors": {}, "definitions": {"electron_barrier_eV": "The substrate's conduction edge less the Fermi level.", "hole_barrier_eV": "The Fermi level less the substrate's valence edge.", "work_of_separation_J_per_m2": "The energy to part the interface into two relaxed slabs, with the film still strained.", "shortest_distance_across_A": "The shortest distance between an atom of the substrate and one of the film.", "interface_dipole_eV": "How far joining raises the film's levels against the substrate's, from where a common vacuum level puts them."}, "search": ["the learned potential PET-MAD, with D3's dispersion, relaxed 32 placings, and has a work of separation of 0.32 J/m² for this one", "RbF ends, before relaxing and in one cell of its face, in RbF, RbF at 2.8 Å", "MnSb ends, before relaxing and in one cell of its face, in Sb, Mn₂ at 1.2 Å, Sb at 2.4 Å", "the potential has no spin, and was given V in place of Mn", "in the search, magnetic MnSb kept its bulk's structure throughout"], "other_endings": [], "bonding": "shortest distance across 2.99 Å (Sb–F, the film's atom first); contacts within 1.17 times their covalent radii and 0.7 Å of both atoms' shortest: Sb–Rb 4.3 per nm² at 3.81–3.82 Å", "magnetism": ["bulk MnSb is ferromagnetic, with 3.8 µB on Mn and 3.7 µB for each formula unit, which came lowest from 6 collinear starts in VASP's r²SCAN before it was relaxed, by 80 meV for each magnetic atom; longer and non-collinear orders weren't tried, and the real crystal's may differ", "in our DFT code's spheres, which differ from VASP's, its magnetic atoms nearest the interface have 3.9 to 4.0 µB on Mn, against 4.0 µB on Mn at the bare face; inside the slab they have 3.8 µB on Mn", "with spins started as in the bulk, the joined cell has 59.7 µB, and its parts 59.8"], "moments_of_the_structures_atoms_bohr_magnetons": [0.0, -0.0, 0.0, -0.0, 0.0, -0.0, -0.0, -0.0, -0.0, -0.0, -0.0, 0.0, -0.0, -0.0, 0.0, -0.0, 0.0, -0.0, 0.0, -0.0, -0.0, -0.0, -0.0, -0.0, -0.0, -0.0, -0.0, -0.0, 0.0, -0.0, 0.0, -0.0, 0.0, -0.0, -0.0, -0.0, -0.0, -0.0, -0.0, 0.0, 0.0, -0.03, -0.21, 3.97, 3.97, -0.16, -0.17, 3.79, 3.79, -0.16, -0.16, 3.8, 3.81, -0.16, -0.16, 3.93, 3.96, -0.21, -0.21, 3.97, 3.97, -0.16, -0.17, 3.79, 3.79, -0.16, -0.16, 3.81, 3.8, -0.16, -0.16, 3.96, 3.92, -0.2], "structure": {"cell_A": [[3.951, 0.0, 0.0], [0.0, 11.854, 0.0], [0.0, 0.0, 46.08]], "symbols": "Rb F Rb F Rb F Rb F Rb F Rb F Rb F Rb F Rb F Rb F Rb F Rb F Rb F Rb F Rb F Rb F Rb F Rb F Rb F Rb F Rb F Sb Mn Mn Sb Sb Mn Mn Sb Sb Mn Mn Sb Sb Mn Mn Sb Sb Mn Mn Sb Sb Mn Mn Sb Sb Mn Mn Sb Sb Mn Mn Sb", "substrate_atoms": 42, "positions_from_the_learned_potential_A": [[0.0, 3.95, 6.6], [1.98, 1.98, 6.65], [1.99, 1.98, 9.4], [0.0, 3.96, 9.37], [0.0, 0.0, 12.2], [1.98, 1.98, 12.2], [1.98, 1.98, 14.99], [3.95, 0.0, 14.99], [0.0, 0.0, 17.78], [1.98, 1.98, 17.78], [1.98, 1.96, 20.52], [0.01, 11.81, 20.7], [0.03, 0.17, 23.55], [2.0, 1.99, 23.22], [0.0, 7.9, 6.6], [1.98, 5.93, 6.65], [1.99, 5.94, 9.4], [0.0, 7.91, 9.37], [0.0, 3.95, 12.2], [1.98, 5.93, 12.2], [1.98, 5.93, 14.99], [3.95, 3.95, 14.99], [0.0, 3.95, 17.78], [1.98, 5.93, 17.78], [1.98, 5.96, 20.54], [0.0, 3.96, 20.52], [0.03, 3.95, 23.21], [2.01, 5.93, 23.23], [0.0, 0.0, 6.6], [1.98, 9.88, 6.65], [1.99, 9.89, 9.4], [0.0, 0.0, 9.37], [0.0, 7.9, 12.2], [1.98, 9.88, 12.2], [1.98, 9.88, 14.99], [3.95, 7.9, 14.99], [0.0, 7.9, 17.78], [1.98, 9.88, 17.78], [1.99, 9.88, 20.68], [0.01, 7.95, 20.71], [0.03, 7.75, 23.57], [2.01, 9.89, 23.88], [0.03, 1.02, 39.48], [2.01, 2.5, 38.28], [2.01, 11.39, 38.28], [0.03, 9.91, 37.08], [2.01, 1.02, 35.88], [0.03, 2.5, 34.69], [0.03, 11.39, 34.69], [2.01, 9.91, 33.49], [0.03, 1.02, 32.29], [2.01, 2.5, 31.09], [2.01, 11.39, 31.09], [0.03, 9.91, 29.89], [2.01, 1.02, 28.69], [0.03, 2.5, 27.49], [0.03, 11.39, 27.49], [2.01, 9.91, 26.29], [0.03, 6.94, 39.48], [2.01, 8.42, 38.28], [2.01, 5.46, 38.28], [0.03, 3.98, 37.08], [2.01, 6.94, 35.88], [0.03, 8.42, 34.69], [0.03, 5.46, 34.69], [2.01, 3.98, 33.49], [0.03, 6.94, 32.29], [2.01, 8.42, 31.09], [2.01, 5.46, 31.09], [0.03, 3.98, 29.89], [2.01, 6.94, 28.69], [0.03, 8.42, 27.49], [0.03, 5.46, 27.49], [2.01, 3.98, 26.29]], "relaxed_positions_A": [[0.0, 3.95, 6.6], [1.98, 1.98, 6.65], [1.99, 1.98, 9.4], [0.0, 3.96, 9.37], [0.0, 0.0, 12.2], [1.98, 1.98, 12.2], [1.98, 1.98, 14.99], [3.95, 0.0, 14.99], [0.0, 0.0, 17.78], [1.98, 1.98, 17.78], [1.98, 1.97, 20.54], [0.01, 11.86, 20.62], [0.01, 0.08, 23.43], [1.99, 1.99, 23.29], [0.0, 7.9, 6.6], [1.98, 5.93, 6.65], [1.99, 5.94, 9.4], [0.0, 7.91, 9.37], [0.0, 3.95, 12.2], [1.98, 5.93, 12.2], [1.98, 5.93, 14.99], [3.95, 3.95, 14.99], [0.0, 3.95, 17.78], [1.98, 5.93, 17.78], [1.98, 5.95, 20.54], [0.01, 3.95, 20.54], [0.02, 3.96, 23.27], [1.99, 5.92, 23.29], [0.0, 0.0, 6.6], [1.98, 9.88, 6.65], [1.99, 9.89, 9.4], [0.0, 0.0, 9.37], [0.0, 7.9, 12.2], [1.98, 9.88, 12.2], [1.98, 9.88, 14.99], [3.95, 7.9, 14.99], [0.0, 7.9, 17.78], [1.98, 9.88, 17.78], [1.98, 9.88, 20.63], [0.01, 7.9, 20.62], [0.01, 7.84, 23.43], [1.99, 9.88, 23.4], [0.02, 1.01, 39.7], [2.0, 2.49, 38.5], [2.0, 11.39, 38.5], [0.02, 9.9, 37.31], [2.0, 1.01, 36.11], [0.02, 2.49, 34.91], [0.02, 11.39, 34.91], [2.0, 9.9, 33.71], [0.02, 1.01, 32.51], [2.0, 2.48, 31.3], [2.0, 11.38, 31.29], [0.02, 9.9, 30.1], [2.0, 0.99, 28.85], [0.02, 2.55, 27.77], [0.02, 11.31, 27.7], [2.0, 9.9, 26.39], [0.02, 6.94, 39.7], [2.0, 8.42, 38.5], [2.0, 5.46, 38.5], [0.02, 3.98, 37.31], [2.0, 6.94, 36.11], [0.02, 8.42, 34.91], [0.02, 5.46, 34.91], [2.0, 3.98, 33.71], [0.02, 6.94, 32.51], [2.0, 8.43, 31.29], [2.0, 5.47, 31.3], [0.02, 3.98, 30.14], [2.0, 6.96, 28.85], [0.02, 8.49, 27.71], [0.02, 5.4, 27.78], [2.0, 3.98, 26.53]], "largest_force_eV_per_A": 0.052}, "run_times": ["structure search with the learned potential PET-MAD and D3 (74 atoms): 92 s on 16 vCPUs (AMD EPYC).", "r²SCAN+rVV10 potentials and edges of a bulk crystal in our DFT code (2 atoms): 7 s on 16 vCPUs (AMD EPYC).", "HSE06 band edges of a bulk crystal in our DFT code (2 atoms): 4 s on 16 vCPUs (AMD EPYC).", "r²SCAN+rVV10 relaxation of a slab in our DFT code, 3 runs (32 to 74 atoms): 16 to 1,372 s each on 16 vCPUs (AMD EPYC, Intel Xeon).", "r²SCAN+rVV10 single point of a slab in our DFT code (74 atoms): 457 s on 60 vCPUs (Intel Xeon).", "r²SCAN+rVV10 single point of a slab in our DFT code, 2 runs (32 to 42 atoms): 57 to 109 s each on 16 vCPUs (Intel Xeon)."]}